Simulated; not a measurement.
{"formula": "Li2Ba2US5", "space_group": "C2/m", "property": "orbital make-up of the electronic states", "method": {"name": "r²SCAN, with Löwdin's projections of the states", "program": "our DFT code", "known_error": "In our tests on 61 crystals, our DFT code and VASP agreed within 0.05 eV on a centre and 1 point on a share nine times in ten, but another choice of orbitals often changes a share by 10 to 60% of itself, and typically moves a centre by 0.1 eV, or by 0.3 for an early metal's d and 0.7 for a metal's p."}, "notes": ["Our DFT code projects the states on free atoms' orbitals, made orthogonal by Löwdin's method, and our own script averages over energy, so counts and shares are approximate.", "A shell's centre is the mean energy of the middle 80% of its filled states, over all its element's atoms, and its marks are the means around their 10% and 90% points. Its count includes its share of the bonds, so a formally empty shell has one too.", "Energies are from the valence-band top, and states are counted down to −12 eV, or −17 for Ba 5p, U 6d and S 3p. A shell may have gaps between its marks, so its centre is a mean and needn't be a level. Weight in a distant band can pull a mark far out, and the centre too.", "In reality the 5f states of U are much changed by spin–orbit coupling and by correlation, which are left out, so their figures are only a rough guide.", "The shares of the highest filled and the lowest empty state are means over any states that are degenerate with them. Those within 0.3 eV can differ, since a flatter band nearby can outweigh that state.", "The rest of the states lies in shells that aren't named, such as most elements' outer s, or in no orbital, as between the atoms. Most metals' empty p shells aren't projected on, so their neighbours' counts and shares take in part of that weight.", "The empty d shell of Ba is projected on for the shares, and not for the counts.", "The d shells of Ba and U are wide enough to take in part of the neighbours' states, so their weight in the filled states can be too high.", "These states are calculated without spin–orbit coupling, which would split Ba 5p.", "The remaining notes are on the crystal's structure and ground state.", "A partly filled 5f shell has several states in r²SCAN, and a calculation can end in one that is up to 0.1 eV per atom above the lowest, with another gap and another ranking of the magnetic orders.", "The ground state's moments on uranium are the spins alone, without the orbital moments that spin–orbit coupling brings. The real moments on uranium, and their order, may be quite different, or they may vanish.", "r²SCAN puts the filled 5f levels of uranium too high and the empty ones too low, so the real gap may be much wider than r²SCAN's.", "With spin–orbit coupling a gap in r²SCAN is usually too narrow, so it needn't be nearer the real one than the gap without.", "r²SCAN can choose the wrong magnetic order, or give one to a crystal that really has none."], "caution": "The crystal's structure or ground state is in some doubt; see the notes after the results.", "values": {"filled_shells": {"Ba 5p": {"electrons_per_atom": 6.0, "centre_eV": -13.17, "lower_mark_eV": -13.8, "upper_mark_eV": -12.0}, "U 6d": {"electrons_per_atom": 2.4, "centre_eV": null, "lower_mark_eV": null, "upper_mark_eV": -2.7}, "U 5f": {"electrons_per_atom": 2.9, "centre_eV": -1.03, "lower_mark_eV": -2.8, "upper_mark_eV": -0.2}, "S 3p": {"electrons_per_atom": 5.0, "centre_eV": -2.76, "lower_mark_eV": -3.9, "upper_mark_eV": -1.8}}, "shares_within_0.3_eV_of_the_valence_band_top_percent": {"U 5f": 84, "S 3p": 9, "U 6d": 3, "Ba 5d": 2, "the rest": 1}, "shares_within_0.3_eV_of_the_conduction_band_bottom_percent": {"U 5f": 81, "S 3p": 12, "Ba 5d": 3, "U 6d": 1, "the rest": 3}, "shares_of_the_highest_filled_state_percent": {"U 5f": 85, "S 3p": 14, "the rest": 1}, "shares_of_the_lowest_empty_state_percent": {"U 5f": 77, "S 3p": 15, "Ba 5d": 4, "the rest": 5}}, "structure": {"cell": {"a": 13.725, "b": 4.187, "c": 9.732, "beta": 118.3}, "sites": [["Li", "4i", 0.4287, 0, 0.6754], ["Ba", "4i", 0.1712, 0, 0.7167], ["U", "2a", 0, 0, 0], ["S", "2d", 0, 0.5, 0.5], ["S", "4i", 0.1543, 0, 0.2969], ["S", "4i", 0.395, 0, 0.0651]], "relaxed_in": "r²SCAN", "starting_structure": "a guess, made by putting other elements into another crystal's structure, and relaxing or resizing it with learned potentials"}, "ground_state": {"method": "r²SCAN", "program": "our DFT code", "energy_above_hull_meV_per_atom": 0, "magnetic_order": "antiferromagnetic", "kind_of_order_is_decided_in_this_method": false}, "notes_on_the_results": {"notes": ["Part of U 6d lies far down, among the s bands, which pull its lower mark down to −12.8 eV, and can pull its centre too, which comes out at −5.05 eV, so neither is given as a value.", "The highest energy at which Ba 5p holds most of the states is −12.88 eV, with no empty range between that and the next filled states.", "The remaining notes are on the crystal's structure and ground state.", "The magnetic order is undecided, since the lowest states are too close to rank with confidence."]}, "run_times": {"this_property": ["Our DFT code, r²SCAN single point with density of states, 2 runs (20 atoms, 8×8×8 k-mesh, 14×14×14 k-mesh for the density of states, spin-polarised): 16 to 35 min each on 16 vCPUs (Intel Xeon).", "Of these, the runs added for the analysis of the shells (methods run: r²SCAN) used 9.4 vCPU-hours.", "Of these, the runs added for the analysis of the band edges (methods run: r²SCAN) used 4.2 vCPU-hours.", "A calculation may also rest on runs that weren't added for it."]}}